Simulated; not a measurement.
{"material": "Pmmn Ag₃Sn(100) on 4H SiC(10-10)", "family": "metals on semiconductors and insulators", "design": {"substrate": "SiC 4H", "film": "Ag3Sn", "fit": 1}, "method": "One abrupt interface between two stoichiometric slabs in vacuum, at 0 K, with the film strained to the substrate. Indices are on the axes of each space group's standard setting. Each crystal was relaxed beforehand in r²SCAN+rVV10 in VASP. The learned potential PET-MAD ranked its faces and endings, and with D3 chose the arrangement, and but for magnetic metals and some other magnets set the film's thinning and inner displacements and each slab's far face, which DFT holds as they are. r²SCAN+rVV10 in our DFT code (PAW, 480 eV, dipole correction) relaxed up to 6 Å on each side of the interface, and the same atoms of each slab alone, for up to three pairs of endings. The values are those of the pair with the highest work of separation less the cost of its two cuts, which is the potential's less what the bare slabs gain in DFT. Band edges are those of the unstrained bulk crystals in HSE06, plus any spin–orbit shift from r²SCAN in VASP, lined up by the atoms' potentials in each slab's middle, and followed to the interface along any field there.", "check_against_measurements": {"summary": "The barriers were compared with published measurements on 249 pairs, whatever face was measured and with a pair's two barriers related by its measured gap, and were 0.45 eV off for electrons and 0.53 for holes (root mean square), with the largest misses on wide gaps. Their differences between two substrates under one metal beat predicting none, though for electrons only narrowly without the gaps of over 5 eV, but those between two metals on one substrate didn't: they were 0.44 eV off against 0.38, though 70% of those measured at 0.2 eV or more had the right sign. The works were compared with those of 62 pairs, mostly from liquid drops on ceramics or glass and then raised by 28% (the median by which the solid metals' calculated surface energies exceed their liquids' measured surface tensions), and were 0.76 J/m² too high on average, most of all on nitrides, SiC and diamond, and their differences were worse than predicting none (1.04 against 0.54 J/m²). The dipole is unchecked. Where two metals' barriers were calculated to differ by 0.65 eV or more, the measured difference was typically a third of that, so a ranking of metals is the calculation's, and may not hold in real contacts. The 25 electron barriers that were calculated at 0.6 eV or less, with 1.5 eV or more for holes, were 0.5 eV too low on average. About a fifth of the library was added after this comparison: most of its magnets, ordered alloys and semimetals, every crystal of over 24 atoms, and those with Pr, Nd or a noble gas. Eleven electron barriers with those metals, seven of them Cr's, were then 0.77 eV off, or 0.43 without Cr on BN, which was 2.2 eV too low. Three more were stopped unfinished.", "properties": {"electron barrier": {"bar": "missed, with an error in a change of substrate of 0.63 eV, against a bar of 0.40 and 1.31 for predicting no change", "least_change_taken_as_resolved": "0.65 eV"}, "hole barrier": {"bar": "missed, with an error in a change of substrate of 0.80 eV, against a bar of 0.40 and 1.71 for predicting no change", "least_change_taken_as_resolved": "0.8 eV"}}, "failed": {"a barrier's change between two metals on one substrate": "an error of 0.44 eV, against a bar of 0.40 and 0.38 for predicting no change", "work of separation": "an error in a change of 1.04 J/m², against a bar of 0.45 and 0.54 for predicting no change"}}, "warnings": ["Nothing tests how far the two crystals would react in time, or whether this interface could be grown. Other faces, endings or oxygen contents can give very different values."], "caution": "Some of these results are doubtful; see the notes after them.", "substrate": {"formula": "SiC", "space_group": "P6_3mc (4H)", "lattice_lengths_A": [3.074, 3.074, 10.063], "face": "(10-10)", "cells_in_the_ending": 1, "outer_planes_before_relaxing": "SiC, Si₂C₂ at 0.9 Å, SiC at 1.8 Å, SiC at 2.7 Å", "on_the_relaxed_bare_face": "each element's outermost atom lies at a depth of 0.0 Å for C and 0.1 Å for Si", "hse06_gap_eV": 3.14, "r2scan_rvv10_gap_without_spin_orbit_coupling_eV": 2.57, "spin_orbit_coupling_included": false, "bare_ionisation_energy_eV": 6.39, "bare_electron_affinity_eV": 3.25}, "film": {"formula": "Ag3Sn", "space_group": "Pmmn", "lattice_lengths_A": [4.764, 6.022, 5.165], "face": "(100)", "cells_in_the_ending": 1, "outer_planes_before_relaxing": "Ag₃Sn, Ag₃Sn at 2.4 Å", "on_the_relaxed_bare_face": "each element's outermost atom lies at a depth of 0.0 Å for Sn and 0.3 Å for Ag", "note": "The lattice lengths are the unstrained crystal's, and the bare levels the strained film's.", "bare_work_function_eV": 4.44}, "fit": "2 cells of Ag₃Sn(100) on 2 of SiC(10-10), with [010] along [1-210], in 61.9 Å² and 152 atoms; the film is strained by +2.1% and −2.6% in the plane and +0.5% along its normal", "values": {"electron_barrier_eV": 1.94, "hole_barrier_eV": 1.2, "work_of_separation_J_per_m2": 2.14, "shortest_distance_across_A": 2.18, "interface_dipole_eV": -0.76}, "standard_errors": {}, "definitions": {"electron_barrier_eV": "The substrate's conduction edge less the Fermi level.", "hole_barrier_eV": "The Fermi level less the substrate's valence edge.", "work_of_separation_J_per_m2": "The energy to part the interface into two relaxed slabs, with the film still strained.", "shortest_distance_across_A": "The shortest distance between an atom of the substrate and one of the film.", "interface_dipole_eV": "How far joining raises the film's levels against the substrate's, from where a common vacuum level puts them."}, "search": ["the learned potential PET-MAD, with D3's dispersion, relaxed 32 placings, and has a work of separation of 2.38 J/m² for this one", "SiC ends, before relaxing and in one cell of its face, in SiC, Si₂C₂ at 0.9 Å, SiC at 1.8 Å, SiC at 2.7 Å", "Ag₃Sn ends, before relaxing and in one cell of its face, in Ag₃Sn, Ag₃Sn at 2.4 Å"], "other_endings": [], "bonding": "shortest distance across 2.18 Å (Sn–C, the film's atom first); contacts within 1.17 times their covalent radii and 0.7 Å of both atoms' shortest: Sn–C 1.6 per nm² at 2.18 Å, Ag–C 4.8 per nm² at 2.23–2.27 Å, Ag–Si 4.8 per nm² at 2.47–2.60 Å, Sn–Si 1.6 per nm² at 2.60 Å", "structure": {"cell_A": [[6.148, 0.0, 0.0], [0.0, 10.063, 0.0], [0.0, 0.0, 43.2]], "symbols": "Si C Si Si C C Si C Si C Si Si C C Si C Si C Si Si C C Si C Si C Si Si C C Si C Si C Si Si C C Si C Si C Si Si C C Si C Si C Si Si C C Si C Si C Si Si C C Si C Si C Si Si C C Si C Si C Si Si C C Si C Si C Si Si C C Si C Si C Si Si C C Si C Si C Si Si C C Si C Si C Si Si C C Si C Ag Ag Ag Sn Ag Ag Ag Sn Ag Ag Ag Sn Ag Ag Ag Sn Ag Ag Ag Sn Ag Ag Ag Sn Ag Ag Ag Sn Ag Ag Ag Sn Ag Ag Ag Sn Ag Ag Ag Sn", "substrate_atoms": 112, "positions_from_the_learned_potential_A": [[1.54, 2.4, 6.96], [1.54, 0.69, 6.89], [3.07, 9.98, 7.5], [3.07, 5.07, 7.81], [3.07, 8.19, 7.74], [3.07, 3.26, 7.51], [1.54, 7.62, 8.48], [1.54, 5.69, 8.55], [0.0, 2.47, 9.46], [6.15, 0.63, 9.42], [1.54, 0.0, 10.29], [1.54, 5.05, 10.35], [1.54, 8.18, 10.33], [1.54, 3.17, 10.28], [3.07, 7.58, 11.19], [3.07, 5.66, 11.2], [1.54, 2.52, 12.09], [1.54, 0.62, 12.09], [3.07, 0.0, 12.97], [3.07, 5.03, 12.97], [3.07, 8.18, 12.97], [3.07, 3.15, 12.97], [1.54, 7.55, 13.86], [1.54, 5.66, 13.86], [0.0, 2.52, 14.75], [0.0, 0.62, 14.75], [1.54, 0.0, 15.64], [1.54, 5.03, 15.64], [1.54, 8.18, 15.64], [1.54, 3.15, 15.64], [3.07, 7.55, 16.52], [3.07, 5.66, 16.52], [1.54, 2.52, 17.41], [1.54, 0.62, 17.41], [3.07, 0.0, 18.3], [3.07, 5.03, 18.3], [3.07, 8.18, 18.3], [3.07, 3.15, 18.3], [1.54, 7.55, 19.18], [1.54, 5.66, 19.18], [0.0, 2.52, 20.09], [0.0, 0.63, 20.08], [1.54, 0.01, 20.98], [1.53, 5.02, 20.95], [1.53, 8.19, 20.95], [1.54, 3.14, 20.97], [3.08, 7.54, 21.8], [3.08, 5.66, 21.79], [1.52, 2.53, 22.79], [1.54, 0.64, 22.78], [6.15, 0.0, 23.66], [0.0, 5.0, 23.63], [0.0, 8.19, 23.58], [0.0, 3.15, 23.62], [1.54, 7.47, 24.35], [1.54, 5.66, 24.38], [4.61, 2.4, 6.96], [4.61, 0.69, 6.89], [6.15, 9.98, 7.5], [6.15, 5.07, 7.81], [6.15, 8.19, 7.74], [6.15, 3.26, 7.51], [4.61, 7.62, 8.48], [4.61, 5.69, 8.55], [3.07, 2.47, 9.46], [3.07, 0.63, 9.42], [4.61, 0.0, 10.29], [4.61, 5.05, 10.35], [4.61, 8.18, 10.33], [4.61, 3.17, 10.28], [6.15, 7.58, 11.19], [6.15, 5.66, 11.2], [4.61, 2.52, 12.09], [4.61, 0.62, 12.09], [6.15, 0.0, 12.97], [6.15, 5.03, 12.97], [6.15, 8.18, 12.97], [6.15, 3.15, 12.97], [4.61, 7.55, 13.86], [4.61, 5.66, 13.86], [3.07, 2.52, 14.75], [3.07, 0.62, 14.75], [4.61, 0.0, 15.64], [4.61, 5.03, 15.64], [4.61, 8.18, 15.64], [4.61, 3.15, 15.64], [6.15, 7.55, 16.52], [6.15, 5.66, 16.52], [4.61, 2.52, 17.41], [4.61, 0.62, 17.41], [6.15, 0.0, 18.3], [6.15, 5.03, 18.3], [6.15, 8.18, 18.3], [6.15, 3.15, 18.3], [4.61, 7.55, 19.18], [4.61, 5.66, 19.18], [3.07, 2.52, 20.09], [3.07, 0.63, 20.08], [4.61, 0.01, 20.98], [4.62, 5.02, 20.95], [4.61, 8.19, 20.95], [4.61, 3.14, 20.97], [6.15, 7.53, 21.81], [6.15, 5.65, 21.82], [4.63, 2.53, 22.79], [4.61, 0.63, 22.78], [3.08, 10.06, 23.65], [3.08, 5.05, 23.58], [3.07, 8.19, 23.58], [3.08, 3.19, 23.57], [4.61, 7.49, 24.38], [4.61, 5.68, 24.38], [4.59, 3.26, 36.04], [0.01, 5.75, 36.04], [3.03, 5.75, 36.04], [1.52, 3.26, 36.31], [1.52, 6.54, 33.68], [0.04, 4.0, 33.7], [3.0, 4.0, 33.69], [4.59, 6.48, 33.68], [4.6, 3.23, 31.28], [6.12, 5.72, 31.28], [3.06, 5.71, 31.28], [1.52, 3.24, 31.28], [1.52, 6.42, 29.03], [0.03, 3.91, 28.69], [3.02, 3.94, 28.8], [4.6, 6.39, 29.02], [0.04, 2.9, 25.86], [1.58, 5.16, 26.56], [4.6, 5.19, 26.54], [3.1, 2.86, 25.75], [4.59, 8.29, 36.04], [0.01, 0.72, 36.04], [3.03, 0.71, 36.04], [1.52, 8.29, 36.31], [1.52, 1.51, 33.68], [0.04, 9.03, 33.7], [3.0, 9.03, 33.69], [4.59, 1.45, 33.68], [4.6, 8.26, 31.28], [6.12, 0.69, 31.28], [3.06, 0.68, 31.28], [1.52, 8.27, 31.28], [1.51, 1.48, 28.49], [6.11, 9.12, 28.97], [3.09, 9.14, 28.96], [4.63, 1.51, 28.66], [4.59, 8.03, 26.8], [6.06, 0.28, 26.22], [3.11, 0.26, 26.23], [1.51, 8.1, 26.85]], "relaxed_positions_A": [[1.54, 2.4, 6.96], [1.54, 0.69, 6.89], [3.07, 9.98, 7.5], [3.07, 5.07, 7.81], [3.07, 8.19, 7.74], [3.07, 3.26, 7.51], [1.54, 7.62, 8.48], [1.54, 5.69, 8.55], [0.0, 2.47, 9.46], [6.15, 0.63, 9.42], [1.54, 0.0, 10.29], [1.54, 5.05, 10.35], [1.54, 8.18, 10.33], [1.54, 3.17, 10.28], [3.07, 7.58, 11.19], [3.07, 5.66, 11.2], [1.54, 2.52, 12.09], [1.54, 0.62, 12.09], [3.07, 0.0, 12.97], [3.07, 5.03, 12.97], [3.07, 8.18, 12.97], [3.07, 3.15, 12.97], [1.54, 7.55, 13.86], [1.54, 5.66, 13.86], [0.0, 2.52, 14.75], [0.0, 0.62, 14.75], [1.54, 0.0, 15.64], [1.54, 5.03, 15.64], [1.54, 8.18, 15.64], [1.54, 3.15, 15.64], [3.07, 7.55, 16.52], [3.07, 5.66, 16.52], [1.54, 2.52, 17.41], [1.54, 0.62, 17.41], [3.07, 0.0, 18.3], [3.07, 5.03, 18.3], [3.07, 8.18, 18.3], [3.07, 3.15, 18.3], [1.54, 7.55, 19.18], [1.54, 5.66, 19.18], [0.0, 2.52, 20.08], [0.0, 0.63, 20.09], [1.54, 0.01, 20.98], [1.53, 5.02, 20.95], [1.54, 8.19, 20.96], [1.54, 3.14, 20.97], [3.08, 7.54, 21.81], [3.07, 5.67, 21.81], [1.53, 2.53, 22.78], [1.54, 0.64, 22.79], [6.15, 0.01, 23.68], [0.0, 5.0, 23.63], [-0.0, 8.19, 23.6], [0.0, 3.16, 23.6], [1.53, 7.47, 24.36], [1.54, 5.66, 24.39], [4.61, 2.4, 6.96], [4.61, 0.69, 6.89], [6.15, 9.98, 7.5], [6.15, 5.07, 7.81], [6.15, 8.19, 7.74], [6.15, 3.26, 7.51], [4.61, 7.62, 8.48], [4.61, 5.69, 8.55], [3.07, 2.47, 9.46], [3.07, 0.63, 9.42], [4.61, 0.0, 10.29], [4.61, 5.05, 10.35], [4.61, 8.18, 10.33], [4.61, 3.17, 10.28], [6.15, 7.58, 11.19], [6.15, 5.66, 11.2], [4.61, 2.52, 12.09], [4.61, 0.62, 12.09], [6.15, 0.0, 12.97], [6.15, 5.03, 12.97], [6.15, 8.18, 12.97], [6.15, 3.15, 12.97], [4.61, 7.55, 13.86], [4.61, 5.66, 13.86], [3.07, 2.52, 14.75], [3.07, 0.62, 14.75], [4.61, 0.0, 15.64], [4.61, 5.03, 15.64], [4.61, 8.18, 15.64], [4.61, 3.15, 15.64], [6.15, 7.55, 16.52], [6.15, 5.66, 16.52], [4.61, 2.52, 17.41], [4.61, 0.62, 17.41], [6.15, 0.0, 18.3], [6.15, 5.03, 18.3], [6.15, 8.18, 18.3], [6.15, 3.15, 18.3], [4.61, 7.55, 19.18], [4.61, 5.66, 19.18], [3.07, 2.52, 20.08], [3.07, 0.63, 20.09], [4.61, 0.01, 20.98], [4.61, 5.02, 20.95], [4.61, 8.19, 20.96], [4.61, 3.14, 20.97], [6.14, 7.53, 21.82], [6.15, 5.65, 21.83], [4.62, 2.53, 22.78], [4.61, 0.63, 22.78], [3.08, 10.07, 23.65], [3.07, 5.04, 23.58], [3.07, 8.19, 23.61], [3.08, 3.18, 23.57], [4.61, 7.49, 24.42], [4.61, 5.68, 24.38], [4.6, 3.26, 36.11], [0.02, 5.75, 36.11], [3.03, 5.75, 36.11], [1.52, 3.26, 36.38], [1.53, 6.54, 33.75], [0.04, 4.0, 33.77], [3.01, 4.0, 33.76], [4.6, 6.48, 33.75], [4.61, 3.23, 31.35], [6.13, 5.72, 31.35], [3.07, 5.71, 31.35], [1.53, 3.24, 31.35], [1.52, 6.4, 29.08], [0.01, 3.94, 28.7], [3.02, 3.94, 28.82], [4.6, 6.39, 29.08], [0.02, 2.88, 25.85], [1.58, 5.14, 26.57], [4.57, 5.18, 26.54], [3.09, 2.83, 25.72], [4.6, 8.29, 36.11], [0.02, 0.72, 36.11], [3.03, 0.71, 36.11], [1.52, 8.29, 36.38], [1.53, 1.51, 33.75], [0.04, 9.03, 33.77], [3.01, 9.03, 33.76], [4.6, 1.45, 33.75], [4.61, 8.26, 31.35], [6.13, 0.69, 31.35], [3.07, 0.68, 31.35], [1.53, 8.27, 31.35], [1.5, 1.49, 28.5], [6.13, 9.11, 29.02], [3.1, 9.15, 28.99], [4.65, 1.51, 28.7], [4.6, 8.01, 26.84], [6.09, 0.25, 26.23], [3.11, 0.24, 26.24], [1.52, 8.07, 26.89]], "largest_force_eV_per_A": 0.017}, "notes_on_the_results": {"known_limit": "Against measurements of liquid metals on crystals with a gap, this method's works of separation did worse than predicting no change. They are those of ideal, clean faces, and can be many times the measured ones, above all on diamond, SiC and nitrides. ", "warnings": ["Alone, the slab of SiC has states deep in its gap, as a face that isn't fully reconstructed does. Its bare levels, the dipole and the work may therefore be far from a real surface's, and so may the line-up where the crystals hardly bond.", "The joined cell has rearranged, moving an atom of Sn in Ag₃Sn by 1.8 Å, and another search could end elsewhere.", "Alone, the slab of Ag₃Sn has rearranged, moving an atom of Sn by 3.1 Å. Its bare levels are that slab's, and the work is measured against it."]}, "run_times": ["structure search with the learned potential PET-MAD and D3 (152 atoms): 525 s on 16 vCPUs (AMD EPYC).", "r²SCAN+rVV10 potentials and edges of a bulk crystal in our DFT code (8 atoms): 9 s on 16 vCPUs (AMD EPYC).", "HSE06 band edges of a bulk crystal in our DFT code (8 atoms): 6 s on 16 vCPUs (AMD EPYC).", "r²SCAN+rVV10 relaxation of a slab in our DFT code, 3 runs (40 to 152 atoms): 89 to 728 s each on 16 vCPUs (Intel Xeon).", "r²SCAN+rVV10 single point of a slab in our DFT code, 3 runs (40 to 152 atoms): 68 to 318 s each on 16 vCPUs (AMD EPYC, Intel Xeon)."]}